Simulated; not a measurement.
{"material": "amorphous Si₅₆Mg₃₂Sc₁₂ oxynitride with 28% N", "family": "silicate, aluminate and oxynitride glasses", "design": {"Al": 0, "Mg": 32, "Sr": 0, "La": 0, "Y": 0, "Sc": 12, "Ta": 0, "Ti": 0, "nitrogen": 28}, "nominal_atomic_percent": {"Si": 23.13, "Mg": 13.22, "Sc": 4.96, "O": 42.26, "N": 16.43}, "method": "One small cell of this glass, which a learned potential quenched from the melt. r²SCAN in the DFT code relaxed the atoms without spin, in a cell whose volume the potential had set, and HSE06 was run on the result. A gap lies between a cell's highest filled and lowest empty levels at Γ, so tail and defect states count. The formation energy is from the elements' crystals and O₂ and N₂ molecules, with no correction. The quench is many orders of magnitude faster than any real melt's, and the glass has no hydrogen or pores, so a deposited film may be denser or lighter. This composition may crystallise, unmix or lose nitrogen when it is really melted.", "check_against_measurements": "None of these values has been checked against measurements.", "atoms_in_the_cell": {"Mg": 10, "N": 12, "O": 34, "Sc": 4, "Si": 18}, "shows_crystalline_order": false, "formation_energy_ev_per_atom": -2.482, "r2scan_gap_ev": 3.217, "hse06_gap_ev": 4.213, "relaxation": {"converged": true, "steps": 7, "energy_change_ev": -0.157, "largest_force_left_ev_per_angstrom": 0.042}, "structure_from_the_learned_potential": {"cubic_cell_side_angstrom": 9.864, "positions_angstrom": {"Mg": [[8.81, 8.399, 3.057], [3.737, 8.989, 0.53], [6.145, 7.37, 9.484], [7.774, 2.095, 3.758], [9.019, 5.288, 1.426], [6.806, 0.412, 7.677], [9.128, 2.841, 8.182], [4.064, 5.607, 7.435], [2.063, 2.034, 7.646], [3.954, 1.886, 2.121]], "N": [[7.27, 6.39, 5.554], [2.13, 4.31, 4.68], [4.435, 5.358, 3.311], [6.113, 7.982, 3.571], [5.834, 8.899, 6.264], [9.59, 5.038, 4.529], [7.848, 8.523, 9.117], [7.381, 5.694, 2.818], [0.04, 9.712, 0.77], [0.83, 7.454, 9.124], [2.331, 7.936, 1.631], [9.705, 8.347, 6.958]], "O": [[1.845, 6.987, 4.161], [6.243, 0.745, 3.871], [4.893, 0.138, 1.725], [3.405, 7.448, 7.131], [9.836, 2.389, 4.253], [7.524, 9.464, 1.851], [8.472, 1.045, 6.872], [8.236, 9.038, 4.915], [8.413, 3.854, 0.046], [3.599, 3.044, 8.196], [2.018, 1.347, 1.817], [3.524, 0.105, 6.858], [3.926, 2.487, 4.056], [7.184, 2.524, 2.027], [1.301, 5.21, 2.182], [0.59, 3.281, 6.748], [7.626, 1.312, 9.585], [0.998, 0.472, 5.905], [8.531, 6.137, 8.079], [4.766, 4.308, 5.83], [5.244, 6.86, 1.304], [3.132, 9.474, 3.971], [3.654, 3.502, 1.144], [3.877, 5.303, 9.353], [2.356, 0.115, 9.292], [9.461, 7.229, 1.663], [0.694, 9.194, 3.44], [4.951, 8.82, 8.834], [7.151, 3.717, 4.754], [5.865, 1.913, 6.392], [7.188, 4.122, 7.183], [5.823, 3.22, 9.614], [0.792, 2.099, 9.213], [5.893, 6.263, 7.894]], "Sc": [[3.319, 5.648, 1.46], [4.664, 0.702, 5.184], [1.782, 8.694, 7.587], [1.506, 1.07, 3.917]], "Si": [[0.766, 8.028, 0.828], [4.242, 3.686, 9.505], [4.493, 8.674, 7.274], [9.319, 9.733, 6.139], [0.564, 3.642, 5.191], [2.115, 8.351, 3.289], [3.836, 4.148, 4.37], [7.876, 5.247, 4.349], [7.24, 5.793, 7.18], [6.816, 8.055, 5.171], [5.796, 6.369, 2.794], [7.235, 2.827, 0.485], [1.25, 5.511, 3.78], [9.164, 7.639, 8.373], [1.287, 0.963, 0.385], [8.254, 9.723, 0.353], [6.077, 9.495, 2.699], [6.177, 3.44, 6.086]]}}, "structure_relaxed_by_dft": {"cubic_cell_side_angstrom": 9.864, "positions_angstrom": {"Mg": [[8.769, 8.312, 3.025], [3.705, 9.06, 0.488], [6.149, 7.405, 9.498], [7.754, 2.113, 3.763], [9.062, 5.252, 1.438], [6.836, 0.33, 7.764], [9.137, 2.812, 8.201], [4.068, 5.619, 7.457], [2.089, 2.03, 7.742], [3.96, 1.886, 2.153]], "N": [[7.278, 6.413, 5.569], [2.132, 4.307, 4.683], [4.444, 5.338, 3.295], [6.083, 7.981, 3.569], [5.853, 8.912, 6.273], [9.6, 5.034, 4.528], [7.858, 8.538, 9.108], [7.413, 5.718, 2.827], [0.058, 9.689, 0.753], [0.845, 7.469, 9.1], [2.352, 7.931, 1.608], [9.675, 8.328, 6.942]], "O": [[1.858, 6.993, 4.148], [6.238, 0.75, 3.869], [4.886, 0.134, 1.721], [3.417, 7.445, 7.137], [9.822, 2.387, 4.239], [7.514, 9.454, 1.847], [8.458, 1.014, 6.895], [8.238, 9.03, 4.886], [8.424, 3.838, 0.061], [3.626, 3.049, 8.196], [2.031, 1.319, 1.814], [3.532, 0.102, 6.828], [3.938, 2.489, 4.085], [7.155, 2.556, 2.041], [1.325, 5.201, 2.193], [0.602, 3.24, 6.749], [7.644, 1.314, 9.604], [0.964, 0.437, 5.862], [8.51, 6.135, 8.11], [4.753, 4.336, 5.834], [5.274, 6.821, 1.305], [3.104, 9.488, 3.955], [3.66, 3.482, 1.144], [3.906, 5.292, 9.372], [2.333, 0.168, 9.233], [9.484, 7.19, 1.632], [0.669, 9.151, 3.388], [4.963, 8.871, 8.823], [7.158, 3.75, 4.761], [5.859, 1.945, 6.373], [7.123, 4.167, 7.203], [5.836, 3.224, 9.626], [0.783, 2.139, 9.263], [5.877, 6.342, 7.888]], "Sc": [[3.305, 5.64, 1.451], [4.67, 0.722, 5.213], [1.745, 8.675, 7.541], [1.448, 1.016, 3.867]], "Si": [[0.787, 8.004, 0.819], [4.252, 3.681, 9.517], [4.495, 8.674, 7.266], [9.296, 9.717, 6.138], [0.563, 3.63, 5.193], [2.124, 8.347, 3.261], [3.836, 4.151, 4.376], [7.895, 5.282, 4.361], [7.219, 5.827, 7.201], [6.813, 8.073, 5.16], [5.805, 6.356, 2.794], [7.236, 2.828, 0.501], [1.26, 5.515, 3.785], [9.167, 7.631, 8.37], [1.277, 0.967, 0.388], [8.272, 9.728, 0.361], [6.07, 9.5, 2.697], [6.167, 3.472, 6.077]]}}, "run_times": ["a learned potential's quench at 7 K/ps in LAMMPS, 4 melts to a run, 4 runs (402 atoms): 4,451 to 5,647 s each on 4 vCPUs (AMD EPYC).", "a learned potential's quench of 6 small cells in LAMMPS (82 atoms): 231 s on 4 vCPUs (AMD EPYC).", "r²SCAN relaxation, 6 runs (78 to 82 atoms): 29 to 76 s each on 16 vCPUs (Intel Xeon).", "r²SCAN single point, 6 runs (78 to 82 atoms): 4 to 16 s each on 16 vCPUs (AMD EPYC, Intel Xeon).", "HSE06 single point, 6 runs (78 to 82 atoms): 22 to 38 s each on 16 vCPUs (Intel Xeon)."]}